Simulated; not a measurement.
{"material": "I4/mmm TiAl₃(101) on I-42d CuInTe₂(110)", "family": "metals on semiconductors and insulators", "design": {"substrate": "CuInTe2", "film": "TiAl3", "fit": 1}, "method": "One abrupt interface between two stoichiometric slabs in vacuum, at 0 K, with the film strained to the substrate. Indices are on the axes of each space group's standard setting. Each crystal was relaxed beforehand in r²SCAN+rVV10 in VASP. The learned potential PET-MAD ranked its faces and endings, and with D3 chose the arrangement, and but for magnetic metals and some other magnets set the film's thinning and inner displacements and each slab's far face, which DFT holds as they are. r²SCAN+rVV10 in our DFT code (PAW, 480 eV, dipole correction) relaxed up to 6 Å on each side of the interface, and the same atoms of each slab alone, for up to three pairs of endings. The values are those of the pair with the highest work of separation less the cost of its two cuts, which is the potential's less what the bare slabs gain in DFT. Band edges are those of the unstrained bulk crystals in HSE06, plus any spin–orbit shift from r²SCAN in VASP, lined up by the atoms' potentials in each slab's middle, and followed to the interface along any field there.", "check_against_measurements": {"summary": "The barriers were compared with published measurements on 249 pairs, whatever face was measured and with a pair's two barriers related by its measured gap, and were 0.45 eV off for electrons and 0.53 for holes (root mean square), with the largest misses on wide gaps. Their differences between two substrates under one metal beat predicting none, though for electrons only narrowly without the gaps of over 5 eV, but those between two metals on one substrate didn't: they were 0.44 eV off against 0.38, though 70% of those measured at 0.2 eV or more had the right sign. The works were compared with those of 62 pairs, mostly from liquid drops on ceramics or glass and then raised by 28% (the median by which the solid metals' calculated surface energies exceed their liquids' measured surface tensions), and were 0.76 J/m² too high on average, most of all on nitrides, SiC and diamond, and their differences were worse than predicting none (1.04 against 0.54 J/m²). The dipole is unchecked. Where two metals' barriers were calculated to differ by 0.65 eV or more, the measured difference was typically a third of that, so a ranking of metals is the calculation's, and may not hold in real contacts. The 25 electron barriers that were calculated at 0.6 eV or less, with 1.5 eV or more for holes, were 0.5 eV too low on average. About a fifth of the library was added after this comparison: most of its magnets, ordered alloys and semimetals, every crystal of over 24 atoms, and those with Pr, Nd or a noble gas. Eleven electron barriers with those metals, seven of them Cr's, were then 0.77 eV off, or 0.43 without Cr on BN, which was 2.2 eV too low. Three more were stopped unfinished.", "properties": {"electron barrier": {"bar": "missed, with an error in a change of substrate of 0.63 eV, against a bar of 0.40 and 1.31 for predicting no change", "least_change_taken_as_resolved": "0.65 eV"}, "hole barrier": {"bar": "missed, with an error in a change of substrate of 0.80 eV, against a bar of 0.40 and 1.71 for predicting no change", "least_change_taken_as_resolved": "0.8 eV"}}, "failed": {"a barrier's change between two metals on one substrate": "an error of 0.44 eV, against a bar of 0.40 and 0.38 for predicting no change", "work of separation": "an error in a change of 1.04 J/m², against a bar of 0.45 and 0.54 for predicting no change"}}, "known_limit": "Against measurements of liquid metals on crystals with a gap, this method's works of separation did worse than predicting no change. They are those of ideal, clean faces, and can be many times the measured ones, above all on diamond, SiC and nitrides. Our DFT code often warns that a k-mesh, which is shifted off Γ, lacks the crystal's symmetry. For 107 bulk crystals with that warning, the HSE06 gaps were within 0.1 eV of VASP's. Its effect on the slabs is untested.", "warnings": ["Nothing tests how far the two crystals would react in time, or whether this interface could be grown. Other faces, endings or oxygen contents can give very different values."], "caution": "Some of these results are doubtful; see the notes after them.", "substrate": {"formula": "CuInTe2", "space_group": "I-42d", "lattice_lengths_A": [6.209, 6.209, 12.407], "face": "(110)", "cells_in_the_ending": 1, "outer_planes_before_relaxing": "CuInTe, Te at 0.3 Å, CuInTe at 2.3 Å, Te at 2.5 Å", "on_the_relaxed_bare_face": "each element's outermost atom lies at a depth of 0.0 Å for Te, 0.9 Å for Cu and 0.9 Å for In", "hse06_gap_eV": 0.83, "r2scan_rvv10_gap_without_spin_orbit_coupling_eV": 0.46, "spin_orbit_coupling_included": true, "bare_ionisation_energy_eV": 5.0, "bare_electron_affinity_eV": 4.17}, "film": {"formula": "TiAl3", "space_group": "I4/mmm", "lattice_lengths_A": [3.816, 3.816, 8.548], "face": "(101)", "cells_in_the_ending": 1, "outer_planes_before_relaxing": "Al, Ti at 0.9 Å, Al at 1.7 Å, Al at 2.6 Å", "on_the_relaxed_bare_face": "each element's outermost atom lies at a depth of 0.0 Å for Al and 0.8 Å for Ti", "note": "The lattice lengths are the unstrained crystal's, and the bare levels the strained film's.", "bare_work_function_eV": 4.46}, "fit": "6 cells of TiAl₃(101) on 2 of CuInTe₂(110), with [1-3-1] along [1-11], in 108.9 Å² and 184 atoms; the film is strained by +3.4% and −1.7% in the plane and +0.0% along its normal", "values": {"electron_barrier_eV": 0.24, "hole_barrier_eV": 0.59, "work_of_separation_J_per_m2": 1.83, "shortest_distance_across_A": 2.36, "interface_dipole_eV": 0.05}, "standard_errors": {}, "definitions": {"electron_barrier_eV": "The substrate's conduction edge less the Fermi level.", "hole_barrier_eV": "The Fermi level less the substrate's valence edge.", "work_of_separation_J_per_m2": "The energy to part the interface into two relaxed slabs, with the film still strained.", "shortest_distance_across_A": "The shortest distance between an atom of the substrate and one of the film.", "interface_dipole_eV": "How far joining raises the film's levels against the substrate's, from where a common vacuum level puts them."}, "search": ["the learned potential PET-MAD, with D3's dispersion, relaxed 32 placings of 2 pairs of endings, and has a work of separation of 1.78 J/m² for this one", "CuInTe₂ ends, before relaxing and in one cell of its face, in CuInTe, Te at 0.3 Å, CuInTe at 2.3 Å, Te at 2.5 Å", "TiAl₃ ends, before relaxing and in one cell of its face, in Al, Ti at 0.9 Å, Al at 1.7 Å, Al at 2.6 Å"], "other_endings": ["in the same DFT with TiAl₃ ending in Al, Al at 0.9 Å, Ti at 1.7 Å, Al at 2.6 Å, which ranks 0.54 J/m² behind: electron barrier 0.62 eV, hole barrier 0.22 eV, dipole −0.69 eV and work of separation 1.29 J/m², with a bare work function of 4.09 eV for TiAl₃ and Al–Cu nearest across (its joined cell's furthest atom, of In, moved 2.75 Å; less sure, for charge in r²SCAN's own bands, a rearranged joined cell and the start of a reaction or of mixing)"], "bonding": "shortest distance across 2.36 Å (Al–Cu, the film's atom first); contacts within 1.17 times their covalent radii and 0.7 Å of both atoms' shortest: Al–Cu 4.6 per nm² at 2.36–2.70 Å, Al–Te 3.7 per nm² at 2.58–2.65 Å, Ti–Cu 3.7 per nm² at 2.64–2.97 Å, Ti–In 1.8 per nm² at 2.68–2.79 Å, Ti–Te 5.5 per nm² at 2.78–3.15 Å, Al–In 2.8 per nm² at 2.81–2.92 Å", "structure": {"cell_A": [[7.6, 0.0, 0.0], [2.545, 14.334, 0.0], [0.0, 0.0, 50.4]], "symbols": "Te Cu In Te Te Cu In Te Te Cu In Te Te Cu In Te Te Cu In Te Te Cu In Te Te Cu In Te Te Cu In Te Te Cu In Te Te Cu In Te Te Cu In Te Te Cu In Te Te Cu In Te Te Cu In Te Te Cu In Te Te Cu In Te Te Cu In Te Te Cu In Te Te Cu In Te Te Cu In Te Te Cu In Te Te Cu In Te Al Al Ti Al Al Al Ti Al Al Al Ti Al Al Al Ti Al Al Al Ti Al Al Al Ti Al Al Al Ti Al Al Al Ti Al Al Al Ti Al Al Al Ti Al Al Al Ti Al Al Al Ti Al Al Al Ti Al Al Al Ti Al Al Al Ti Al Al Al Ti Al Al Al Ti Al Al Al Ti Al Al Al Ti Al Al Al Ti Al Al Al Ti Al Al Al Ti Al Al Al Ti Al Al Al Ti Al", "substrate_atoms": 88, "positions_from_the_learned_potential_A": [[7.58, 2.8, 7.03], [2.16, 3.86, 7.84], [7.07, 0.18, 7.85], [2.29, 6.18, 6.92], [3.76, 2.51, 9.25], [6.55, 14.24, 9.18], [6.33, 3.65, 9.38], [6.53, 6.42, 9.55], [2.63, 6.36, 11.4], [2.55, 14.33, 11.53], [2.54, 3.55, 11.55], [7.52, 2.56, 11.7], [6.25, 6.15, 13.6], [6.34, 3.58, 13.75], [3.8, 0.0, 13.75], [3.89, 2.81, 13.9], [7.69, 2.81, 15.79], [2.54, 3.58, 15.94], [7.6, 0.0, 15.94], [2.45, 6.15, 16.09], [3.72, 2.56, 17.99], [3.8, 0.0, 18.14], [6.34, 3.58, 18.14], [6.43, 6.39, 18.29], [2.63, 6.39, 20.18], [7.6, 0.0, 20.33], [2.54, 3.58, 20.33], [7.52, 2.56, 20.48], [6.25, 6.15, 22.38], [6.34, 3.58, 22.53], [3.8, 0.0, 22.53], [3.89, 2.81, 22.68], [7.87, 2.79, 24.42], [2.62, 3.74, 24.73], [0.09, 0.01, 24.74], [2.3, 6.28, 25.02], [3.98, 2.49, 26.49], [6.53, 14.17, 26.89], [6.57, 3.53, 26.74], [6.19, 6.27, 27.25], [1.51, 7.22, 29.39], [0.65, 0.19, 29.22], [3.84, 3.45, 29.1], [0.95, 2.68, 28.69], [5.06, 9.96, 7.03], [7.23, 11.02, 7.84], [4.55, 7.35, 7.85], [7.37, 13.35, 6.92], [8.83, 9.68, 9.25], [1.48, 7.07, 9.18], [3.8, 10.81, 9.38], [4.01, 13.59, 9.55], [7.7, 13.53, 11.4], [5.07, 7.16, 11.53], [7.61, 10.72, 11.55], [4.99, 9.73, 11.7], [3.72, 13.32, 13.6], [3.81, 10.75, 13.75], [8.87, 7.17, 13.75], [8.96, 9.98, 13.9], [5.16, 9.98, 15.79], [7.61, 10.75, 15.94], [5.07, 7.17, 15.94], [7.52, 13.32, 16.09], [8.79, 9.73, 17.99], [8.87, 7.17, 18.14], [3.81, 10.75, 18.14], [3.9, 13.56, 18.29], [7.7, 13.56, 20.18], [5.07, 7.17, 20.33], [7.61, 10.75, 20.33], [4.99, 9.73, 20.48], [3.72, 13.32, 22.38], [3.81, 10.75, 22.53], [8.87, 7.17, 22.53], [8.96, 9.98, 22.68], [5.08, 9.89, 24.59], [7.53, 10.69, 24.67], [5.01, 7.07, 24.78], [7.63, 13.26, 24.77], [8.38, 10.03, 26.98], [8.47, 7.43, 26.87], [3.48, 10.68, 26.77], [4.08, 13.44, 27.01], [5.75, 0.02, 28.77], [5.58, 5.59, 29.96], [6.81, 11.93, 28.94], [4.42, 9.6, 29.3], [3.73, 7.68, 43.48], [3.36, 5.18, 42.75], [6.12, 4.97, 41.91], [4.29, 7.05, 40.98], [4.12, 4.37, 40.15], [2.27, 6.46, 39.28], [5.08, 6.17, 38.42], [3.24, 8.27, 37.55], [3.07, 5.57, 36.68], [5.86, 5.28, 35.84], [4.04, 7.38, 34.98], [3.86, 4.68, 34.12], [2.07, 6.77, 33.26], [4.86, 6.45, 32.42], [7.72, 6.18, 31.55], [3.01, 5.69, 30.79], [8.37, 5.29, 43.48], [8.01, 2.79, 42.75], [3.16, 2.59, 41.91], [1.33, 4.66, 40.98], [1.17, 1.98, 40.15], [6.91, 4.07, 39.28], [2.12, 3.78, 38.42], [7.88, 5.88, 37.55], [7.71, 3.18, 36.68], [2.89, 2.88, 35.84], [1.08, 4.98, 34.98], [0.91, 2.28, 34.1], [6.67, 4.4, 33.32], [1.8, 4.04, 32.38], [4.68, 3.75, 31.65], [7.24, 3.68, 30.72], [2.46, 0.51, 43.48], [4.64, 12.35, 42.75], [7.39, 12.14, 41.91], [5.56, 14.22, 40.98], [5.4, 11.54, 40.15], [3.54, 13.63, 39.28], [6.35, 13.34, 38.42], [1.96, 1.1, 37.55], [4.34, 12.74, 36.68], [7.14, 12.44, 35.81], [2.76, 0.18, 34.96], [5.16, 11.85, 34.06], [3.33, 13.93, 33.2], [6.16, 13.62, 32.33], [9.0, 13.36, 31.36], [4.24, 13.02, 30.69], [5.42, 2.9, 43.48], [5.05, 0.4, 42.75], [0.21, 0.2, 41.91], [5.97, 2.28, 40.98], [8.35, 13.92, 40.15], [3.95, 1.69, 39.28], [6.76, 1.39, 38.42], [4.92, 3.49, 37.55], [4.75, 0.8, 36.68], [7.55, 0.49, 35.82], [5.7, 2.58, 34.96], [8.13, 14.24, 34.06], [3.66, 1.99, 33.29], [6.53, 1.7, 32.34], [1.7, 1.38, 31.44], [4.45, 1.21, 30.76], [9.65, 12.46, 43.48], [9.28, 9.96, 42.75], [4.44, 9.75, 41.91], [2.6, 11.83, 40.98], [2.44, 9.15, 40.15], [8.18, 11.24, 39.28], [3.39, 10.95, 38.42], [9.15, 13.04, 37.55], [8.98, 10.35, 36.68], [4.19, 10.06, 35.82], [2.35, 12.15, 34.94], [2.21, 9.48, 34.08], [7.94, 11.58, 33.19], [3.15, 11.23, 32.3], [5.94, 10.88, 31.39], [8.73, 10.64, 30.71], [6.69, 10.07, 43.48], [6.32, 7.57, 42.75], [1.48, 7.36, 41.91], [7.25, 9.44, 40.98], [7.08, 6.76, 40.15], [5.23, 8.85, 39.28], [8.03, 8.56, 38.42], [6.2, 10.66, 37.55], [6.03, 7.96, 36.68], [8.83, 7.67, 35.83], [6.99, 9.77, 34.95], [6.86, 7.09, 34.11], [4.99, 9.15, 33.2], [7.81, 8.86, 32.37], [3.0, 8.51, 31.42], [5.96, 8.05, 30.71]], "relaxed_positions_A": [[7.58, 2.8, 7.03], [2.16, 3.86, 7.84], [7.07, 0.18, 7.85], [2.29, 6.18, 6.92], [3.76, 2.51, 9.25], [6.55, 14.24, 9.18], [6.33, 3.65, 9.38], [6.53, 6.42, 9.55], [2.63, 6.36, 11.4], [2.55, 14.33, 11.53], [2.54, 3.55, 11.55], [7.52, 2.56, 11.7], [6.25, 6.15, 13.6], [6.34, 3.58, 13.75], [3.8, 0.0, 13.75], [3.89, 2.81, 13.9], [7.69, 2.81, 15.79], [2.54, 3.58, 15.94], [7.6, 0.0, 15.94], [2.45, 6.15, 16.09], [3.72, 2.56, 17.99], [3.8, 0.0, 18.14], [6.34, 3.58, 18.14], [6.43, 6.39, 18.29], [2.63, 6.39, 20.18], [7.6, 0.0, 20.33], [2.54, 3.58, 20.33], [7.52, 2.56, 20.48], [6.25, 6.15, 22.38], [6.34, 3.58, 22.53], [3.8, 0.0, 22.53], [3.89, 2.81, 22.68], [7.86, 2.8, 24.42], [2.61, 3.78, 24.7], [0.12, 0.0, 24.76], [2.29, 6.31, 25.02], [3.97, 2.59, 26.51], [6.52, 14.35, 26.76], [6.57, 3.61, 26.73], [6.14, 6.33, 27.27], [1.49, 7.26, 29.4], [0.6, 0.13, 29.23], [3.77, 3.45, 29.17], [0.9, 2.64, 28.68], [5.06, 9.96, 7.03], [7.23, 11.02, 7.84], [4.55, 7.35, 7.85], [7.37, 13.35, 6.92], [8.83, 9.68, 9.25], [1.48, 7.07, 9.18], [3.8, 10.81, 9.38], [4.01, 13.59, 9.55], [7.7, 13.53, 11.4], [5.07, 7.16, 11.53], [7.61, 10.72, 11.55], [4.99, 9.73, 11.7], [3.72, 13.32, 13.6], [3.81, 10.75, 13.75], [8.87, 7.17, 13.75], [8.96, 9.98, 13.9], [5.16, 9.98, 15.79], [7.61, 10.75, 15.94], [5.07, 7.17, 15.94], [7.52, 13.32, 16.09], [8.79, 9.73, 17.99], [8.87, 7.17, 18.14], [3.81, 10.75, 18.14], [3.9, 13.56, 18.29], [7.7, 13.56, 20.18], [5.07, 7.17, 20.33], [7.61, 10.75, 20.33], [4.99, 9.73, 20.48], [3.72, 13.32, 22.38], [3.81, 10.75, 22.53], [8.87, 7.17, 22.53], [8.96, 9.98, 22.68], [5.08, 9.92, 24.58], [7.51, 10.73, 24.62], [5.02, 7.09, 24.78], [7.64, 13.29, 24.76], [8.38, 10.06, 26.9], [8.44, 7.46, 26.87], [3.49, 10.71, 26.78], [4.14, 13.46, 27.04], [5.69, -0.04, 28.75], [5.56, 5.61, 30.06], [6.98, 11.77, 29.01], [4.43, 9.6, 29.3], [3.76, 7.64, 43.56], [3.39, 5.14, 42.82], [6.15, 4.94, 41.99], [4.32, 7.01, 41.06], [4.15, 4.33, 40.22], [2.29, 6.42, 39.36], [5.1, 6.13, 38.5], [3.26, 8.23, 37.63], [3.1, 5.54, 36.76], [5.88, 5.24, 35.9], [4.05, 7.35, 35.04], [3.86, 4.66, 34.16], [2.08, 6.75, 33.29], [4.87, 6.44, 32.47], [7.74, 6.17, 31.57], [2.97, 5.72, 30.83], [8.4, 5.25, 43.56], [8.03, 2.75, 42.82], [3.19, 2.55, 41.99], [1.36, 4.63, 41.06], [1.19, 1.94, 40.22], [6.94, 4.04, 39.36], [2.15, 3.74, 38.5], [7.91, 5.84, 37.63], [7.74, 3.15, 36.76], [2.92, 2.85, 35.91], [1.09, 4.96, 35.03], [0.92, 2.25, 34.16], [6.68, 4.39, 33.34], [1.8, 4.02, 32.39], [4.68, 3.73, 31.68], [7.19, 3.65, 30.71], [2.49, 0.47, 43.56], [4.66, 12.31, 42.82], [7.42, 12.1, 41.99], [5.59, 14.18, 41.06], [5.42, 11.5, 40.22], [3.57, 13.59, 39.36], [6.38, 13.3, 38.5], [1.99, 1.06, 37.63], [4.37, 12.7, 36.76], [7.17, 12.41, 35.88], [2.77, 0.16, 35.02], [5.18, 11.82, 34.13], [3.33, 13.91, 33.24], [6.15, 13.6, 32.38], [9.04, 13.32, 31.38], [4.26, 12.98, 30.7], [5.44, 2.86, 43.56], [5.07, 0.36, 42.82], [0.23, 0.16, 41.99], [6.0, 2.24, 41.06], [8.38, 13.89, 40.22], [3.98, 1.65, 39.36], [6.79, 1.35, 38.5], [4.95, 3.45, 37.63], [4.78, 0.76, 36.76], [7.57, 0.45, 35.89], [5.72, 2.55, 35.01], [8.14, 14.22, 34.12], [3.65, 1.97, 33.32], [6.54, 1.69, 32.39], [1.7, 1.34, 31.43], [4.49, 1.17, 30.78], [9.67, 12.42, 43.56], [9.3, 9.92, 42.82], [4.46, 9.71, 41.99], [2.63, 11.79, 41.06], [2.47, 9.11, 40.22], [8.21, 11.2, 39.36], [3.42, 10.91, 38.5], [9.18, 13.01, 37.63], [9.01, 10.31, 36.76], [4.21, 10.02, 35.89], [2.37, 12.12, 35.0], [2.23, 9.45, 34.15], [7.95, 11.56, 33.23], [3.18, 11.24, 32.38], [5.96, 10.84, 31.44], [8.81, 10.57, 30.78], [6.72, 10.03, 43.56], [6.35, 7.53, 42.82], [1.51, 7.33, 41.99], [7.27, 9.4, 41.06], [7.11, 6.72, 40.22], [5.25, 8.81, 39.36], [8.06, 8.52, 38.5], [6.22, 10.62, 37.63], [6.05, 7.92, 36.76], [8.86, 7.64, 35.9], [7.01, 9.74, 35.01], [6.87, 7.06, 34.17], [4.99, 9.13, 33.26], [7.8, 8.85, 32.47], [3.02, 8.5, 31.43], [6.0, 8.07, 30.73]], "largest_force_eV_per_A": 0.032}, "notes_on_the_results": {"warnings": ["The joined cell has rearranged, moving an atom of Cu in CuInTe₂ by 1.9 Å, and another search could end elsewhere.", "The crystals have begun to react or mix, and the values include that. These atoms have lost at least half of their shortest bonds to their own crystal, and are bonded to the other: 2 Te of CuInTe₂ (from Cu to Al) and 1 Cu of CuInTe₂ (from Te to Al)."]}, "run_times": ["structure search with the learned potential PET-MAD and D3 (184 atoms): 503 s on 16 vCPUs (AMD EPYC).", "r²SCAN+rVV10 potentials and edges of a bulk crystal in our DFT code (8 atoms): 7 s on 16 vCPUs (AMD EPYC).", "HSE06 band edges of a bulk crystal in our DFT code (8 atoms): 14 s on 16 vCPUs (AMD EPYC).", "r²SCAN+rVV10 relaxation of a slab in our DFT code, 5 runs (88 to 184 atoms): 41 to 575 s each on 16 vCPUs (AMD EPYC, Intel Xeon).", "r²SCAN+rVV10 single point of a slab in our DFT code, 5 runs (88 to 184 atoms): 23 to 453 s each on 16 vCPUs (AMD EPYC)."]}